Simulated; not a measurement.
{"formula": "Zr6AsCl15", "space_group": "Im-3m", "property": "band gap", "method": {"name": "HSE06, without phonons or spin–orbit coupling, but for the values that name the coupling", "program": "dft", "known_error": "In our tests on 150 semiconductors to which it gave 1 to 4 eV, HSE06 missed the measured gap by 0.3 eV on average, and was up to about 1 eV too narrow in ionic ones."}, "notes": ["HSE06's band edges were sought on its k-mesh, at points where the ground state's bands lie at or near their edges, and where its own levels pointed to a narrower gap. So a place that symmetry doesn't fix is usually taken from those bands, and is only rough.", "Coordinates of k are in the reciprocal axes of the conventional cell."], "values": {"band_gap_eV": 1.86, "gap_type": "indirect, but nearly direct", "valence_top_at": "near k = (0.46, 0.46, 0.46)", "conduction_bottom_at": "N", "least_direct_gap_eV": 1.88, "least_direct_gap_at": "N", "band_gap_with_spin_orbit_eV": 1.85}, "structure": {"cell": {"a": 10.272}, "sites": [["Zr", "12e", 0.2438, 0, 0], ["As", "2a", 0, 0, 0], ["Cl", "6b", 0, 0.5, 0.5], ["Cl", "24h", 0, 0.2494, 0.2494]], "relaxed_in": "r²SCAN", "starting_structure": "a guess, made by putting other elements into another crystal's structure, and relaxing or resizing it with learned potentials"}, "ground_state": {"method": "r²SCAN", "program": "dft", "energy_above_hull_meV_per_atom": 0, "band_gap_eV": 1.49, "magnetic_order": "none"}, "notes_on_the_results": {"notes": ["At their nearest, the two edges' k-points lie 0.28 Å⁻¹ apart.", "The gap with spin–orbit coupling is HSE06's, less the 0.01 eV that the coupling takes from the gap in r²SCAN on this structure."]}, "run_times": {"this_property": ["HSE06 single point with band energies (22 atoms, 3×3×3 k-mesh, bands at 5 k-points): 52 s on 16 vCPUs (Intel Xeon).", "r²SCAN+SOC single point with band energies (22 atoms, 3×3×3 k-mesh, with a search for the band edges over many further k-points): 20 s on 16 vCPUs (Intel Xeon).", "Together these used 19 vCPU-minutes.", "Of these, the runs added for a study of the band edges with spin–orbit coupling (methods run: r²SCAN+SOC) used 5.3 vCPU-minutes.", "A calculation may also rest on runs that weren't added for it."]}}